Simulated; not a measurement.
{"material": "I4/mmm Pt₂Si(112) on I-42d CuGaSe₂(110)", "family": "metals on semiconductors and insulators", "design": {"substrate": "CuGaSe2", "film": "Pt2Si", "fit": 1}, "method": "One abrupt interface between two stoichiometric slabs in vacuum, at 0 K, with the film strained to the substrate. Indices are on the axes of each space group's standard setting. Each crystal was relaxed beforehand in r²SCAN+rVV10 in VASP. The learned potential PET-MAD ranked its faces and endings, and with D3 chose the arrangement, and but for magnetic metals and some other magnets set the film's thinning and inner displacements and each slab's far face, which DFT holds as they are. r²SCAN+rVV10 in our DFT code (PAW, 480 eV, dipole correction) relaxed up to 6 Å on each side of the interface, and the same atoms of each slab alone, for up to three pairs of endings. The values are those of the pair with the highest work of separation less the cost of its two cuts, which is the potential's less what the bare slabs gain in DFT. Band edges are those of the unstrained bulk crystals in HSE06, plus any spin–orbit shift from r²SCAN in VASP, lined up by the atoms' potentials in each slab's middle, and followed to the interface along any field there.", "check_against_measurements": {"summary": "The barriers were compared with published measurements on 249 pairs, whatever face was measured and with a pair's two barriers related by its measured gap, and were 0.45 eV off for electrons and 0.53 for holes (root mean square), with the largest misses on wide gaps. Their differences between two substrates under one metal beat predicting none, though for electrons only narrowly without the gaps of over 5 eV, but those between two metals on one substrate didn't: they were 0.44 eV off against 0.38, though 70% of those measured at 0.2 eV or more had the right sign. The works were compared with those of 62 pairs, mostly from liquid drops on ceramics or glass and then raised by 28% (the median by which the solid metals' calculated surface energies exceed their liquids' measured surface tensions), and were 0.76 J/m² too high on average, most of all on nitrides, SiC and diamond, and their differences were worse than predicting none (1.04 against 0.54 J/m²). The dipole is unchecked. Where two metals' barriers were calculated to differ by 0.65 eV or more, the measured difference was typically a third of that, so a ranking of metals is the calculation's, and may not hold in real contacts. The 25 electron barriers that were calculated at 0.6 eV or less, with 1.5 eV or more for holes, were 0.5 eV too low on average. About a fifth of the library was added after this comparison: most of its magnets, ordered alloys and semimetals, every crystal of over 24 atoms, and those with Pr, Nd or a noble gas. Eleven electron barriers with those metals, seven of them Cr's, were then 0.77 eV off, or 0.43 without Cr on BN, which was 2.2 eV too low. Three more were stopped unfinished.", "properties": {"electron barrier": {"bar": "missed, with an error in a change of substrate of 0.63 eV, against a bar of 0.40 and 1.31 for predicting no change", "least_change_taken_as_resolved": "0.65 eV"}, "hole barrier": {"bar": "missed, with an error in a change of substrate of 0.80 eV, against a bar of 0.40 and 1.71 for predicting no change", "least_change_taken_as_resolved": "0.8 eV"}}, "failed": {"a barrier's change between two metals on one substrate": "an error of 0.44 eV, against a bar of 0.40 and 0.38 for predicting no change", "work of separation": "an error in a change of 1.04 J/m², against a bar of 0.45 and 0.54 for predicting no change"}}, "known_limit": "Against measurements of liquid metals on crystals with a gap, this method's works of separation did worse than predicting no change. They are those of ideal, clean faces, and can be many times the measured ones, above all on diamond, SiC and nitrides. Our DFT code often warns that a k-mesh, which is shifted off Γ, lacks the crystal's symmetry. For 107 bulk crystals with that warning, the HSE06 gaps were within 0.1 eV of VASP's. Its effect on the slabs is untested.", "warnings": ["Nothing tests how far the two crystals would react in time, or whether this interface could be grown. Other faces, endings or oxygen contents can give very different values."], "substrate": {"formula": "CuGaSe2", "space_group": "I-42d", "lattice_lengths_A": [5.594, 5.594, 11.04], "face": "(110)", "cells_in_the_ending": 1, "outer_planes_before_relaxing": "CuGaSe₂, CuGaSe₂ at 2.0 Å", "on_the_relaxed_bare_face": "each element's outermost atom lies at a depth of 0.0 Å for Se, 0.9 Å for Ga and 0.9 Å for Cu", "hse06_gap_eV": 1.36, "r2scan_rvv10_gap_without_spin_orbit_coupling_eV": 0.59, "spin_orbit_coupling_included": true, "bare_ionisation_energy_eV": 5.59, "bare_electron_affinity_eV": 4.23}, "film": {"formula": "Pt2Si", "space_group": "I4/mmm", "lattice_lengths_A": [3.938, 3.938, 5.954], "face": "(112)", "cells_in_the_ending": 1, "outer_planes_before_relaxing": "Pt₂Si, Pt₂Si at 2.0 Å", "on_the_relaxed_bare_face": "each element's outermost atom lies at a depth of 0.0 Å for Si and 0.1 Å for Pt", "note": "The lattice lengths are the unstrained crystal's, and the bare levels the strained film's.", "bare_work_function_eV": 5.39}, "fit": "2 cells of Pt₂Si(112) on 1 of CuGaSe₂(110), with [1-31] along [1-11], in 43.7 Å² and 84 atoms; the film is strained by −0.9% and −3.0% in the plane and +2.2% along its normal", "values": {"electron_barrier_eV": 0.47, "hole_barrier_eV": 0.89, "work_of_separation_J_per_m2": 1.36, "shortest_distance_across_A": 2.41, "interface_dipole_eV": 0.69}, "standard_errors": {}, "definitions": {"electron_barrier_eV": "The substrate's conduction edge less the Fermi level.", "hole_barrier_eV": "The Fermi level less the substrate's valence edge.", "work_of_separation_J_per_m2": "The energy to part the interface into two relaxed slabs, with the film still strained.", "shortest_distance_across_A": "The shortest distance between an atom of the substrate and one of the film.", "interface_dipole_eV": "How far joining raises the film's levels against the substrate's, from where a common vacuum level puts them."}, "search": ["the learned potential PET-MAD, with D3's dispersion, relaxed 32 placings, and has a work of separation of 1.50 J/m² for this one", "CuGaSe₂ ends, before relaxing and in one cell of its face, in CuGaSe₂, CuGaSe₂ at 2.0 Å", "Pt₂Si ends, before relaxing and in one cell of its face, in Pt₂Si, Pt₂Si at 2.0 Å"], "other_endings": [], "bonding": "shortest distance across 2.41 Å (Si–Cu, the film's atom first); contacts within 1.17 times their covalent radii and 0.7 Å of both atoms' shortest: Si–Cu 2.3 per nm² at 2.41 Å, Pt–Ga 2.3 per nm² at 2.50 Å, Pt–Se 6.9 per nm² at 2.53–2.94 Å, Pt–Cu 4.6 per nm² at 2.64–2.74 Å", "structure": {"cell_A": [[6.791, 0.0, 0.0], [-2.183, 6.431, 0.0], [0.0, 0.0, 48.0]], "symbols": "Se Cu Ga Se Se Cu Ga Se Se Cu Ga Se Se Cu Ga Se Se Cu Ga Se Se Cu Ga Se Se Cu Ga Se Se Cu Ga Se Se Cu Ga Se Se Cu Ga Se Se Cu Ga Se Se Cu Ga Se Pt Pt Si Pt Pt Si Pt Pt Si Pt Pt Si Pt Pt Si Pt Pt Si Pt Pt Si Pt Pt Si Pt Pt Si Pt Pt Si Pt Pt Si Pt Pt Si", "substrate_atoms": 48, "positions_from_the_learned_potential_A": [[-1.15, 5.7, 7.07], [5.3, 3.41, 7.68], [3.08, 0.39, 7.65], [3.39, 2.47, 6.73], [0.1, 2.42, 9.08], [2.5, 3.03, 8.87], [6.72, 0.0, 9.07], [2.31, 5.52, 9.08], [3.44, 2.4, 11.02], [1.21, 6.42, 11.02], [-1.07, 3.23, 11.04], [-1.07, 5.65, 11.06], [2.34, 5.64, 13.0], [6.79, 0.0, 13.02], [2.3, 3.22, 13.02], [0.02, 2.4, 13.03], [-1.07, 5.61, 14.98], [5.7, 3.22, 15.0], [3.4, 0.0, 15.0], [3.43, 2.42, 15.01], [0.04, 2.42, 16.96], [2.3, 3.22, 16.97], [6.79, 0.0, 16.97], [2.33, 5.61, 16.99], [3.42, 2.4, 18.94], [3.4, 0.0, 18.95], [5.7, 3.22, 18.95], [-1.05, 5.64, 18.97], [2.34, 5.64, 20.91], [6.79, 0.0, 20.93], [2.3, 3.22, 20.93], [0.02, 2.4, 20.95], [-1.07, 5.61, 22.89], [5.7, 3.22, 22.91], [3.4, 0.0, 22.91], [3.43, 2.42, 22.92], [0.07, 2.42, 24.85], [2.33, 3.2, 24.91], [-2.16, 6.42, 24.92], [2.34, 5.6, 24.87], [3.47, 2.44, 26.86], [3.26, 0.09, 26.66], [-1.05, 3.22, 26.84], [-1.09, 5.62, 26.97], [2.28, 5.77, 28.57], [4.6, 5.97, 29.23], [2.44, 3.38, 28.87], [0.24, 2.25, 28.67], [4.86, 1.01, 41.17], [-1.89, 5.85, 41.18], [0.33, 1.82, 41.27], [1.43, 1.01, 39.15], [-0.8, 2.61, 39.15], [3.71, 1.81, 39.23], [4.8, 0.98, 37.11], [-1.91, 5.79, 37.11], [0.29, 1.78, 37.13], [1.37, 0.94, 35.06], [-0.83, 2.56, 35.07], [3.67, 1.75, 35.08], [4.78, 0.94, 33.04], [4.8, 5.7, 33.03], [0.25, 1.72, 32.97], [1.4, 0.84, 31.03], [5.91, 2.41, 30.9], [3.63, 1.65, 31.02], [0.37, 4.23, 41.17], [2.59, 2.64, 41.18], [2.63, 5.04, 41.27], [3.74, 4.23, 39.15], [1.5, 5.83, 39.15], [-0.78, 5.02, 39.23], [0.31, 4.2, 37.11], [2.58, 2.58, 37.11], [2.6, 4.99, 37.13], [3.68, 4.16, 35.08], [1.47, 5.77, 35.07], [-0.82, 4.97, 35.06], [0.27, 4.15, 33.01], [2.52, 2.53, 33.06], [2.54, 4.95, 32.97], [3.66, 4.03, 30.94], [1.41, 5.63, 30.91], [-0.87, 4.87, 30.95]], "relaxed_positions_A": [[-1.15, 5.7, 7.07], [5.3, 3.41, 7.68], [3.08, 0.39, 7.65], [3.39, 2.47, 6.73], [0.1, 2.42, 9.08], [2.5, 3.03, 8.87], [6.72, 0.0, 9.07], [2.31, 5.52, 9.08], [3.44, 2.4, 11.02], [1.21, 6.42, 11.02], [-1.07, 3.23, 11.04], [-1.07, 5.65, 11.06], [2.34, 5.64, 13.0], [6.79, 0.0, 13.02], [2.3, 3.22, 13.02], [0.02, 2.4, 13.03], [-1.07, 5.61, 14.98], [5.7, 3.22, 15.0], [3.4, 0.0, 15.0], [3.43, 2.42, 15.01], [0.04, 2.42, 16.96], [2.3, 3.22, 16.97], [6.79, 0.0, 16.97], [2.33, 5.61, 16.99], [3.42, 2.4, 18.94], [3.4, 0.0, 18.95], [5.7, 3.22, 18.95], [-1.05, 5.64, 18.97], [2.34, 5.64, 20.91], [6.79, 0.0, 20.93], [2.3, 3.22, 20.93], [0.02, 2.4, 20.95], [-1.07, 5.61, 22.89], [5.7, 3.22, 22.91], [3.4, 0.0, 22.91], [3.43, 2.42, 22.92], [0.06, 2.42, 24.85], [2.32, 3.21, 24.88], [-2.17, 6.43, 24.92], [2.33, 5.61, 24.87], [3.46, 2.47, 26.84], [3.28, 0.12, 26.66], [-1.04, 3.2, 26.87], [-1.07, 5.63, 26.94], [2.32, 5.84, 28.56], [4.63, 5.95, 29.21], [2.45, 3.46, 28.86], [0.3, 2.22, 28.68], [4.81, 0.96, 41.16], [-1.94, 5.8, 41.17], [0.28, 1.78, 41.26], [1.38, 0.96, 39.14], [-0.85, 2.56, 39.14], [3.66, 1.76, 39.22], [4.75, 0.94, 37.11], [-1.96, 5.75, 37.1], [0.24, 1.73, 37.12], [1.34, 0.92, 35.05], [-0.87, 2.53, 35.05], [3.63, 1.72, 35.07], [4.75, 0.93, 33.03], [4.79, 5.7, 33.03], [0.23, 1.71, 32.97], [1.39, 0.85, 31.03], [5.92, 2.46, 30.9], [3.63, 1.68, 31.01], [0.32, 4.18, 41.16], [2.55, 2.59, 41.17], [2.58, 4.99, 41.26], [3.69, 4.18, 39.14], [1.45, 5.78, 39.14], [-0.83, 4.98, 39.22], [0.26, 4.15, 37.11], [2.53, 2.53, 37.1], [2.55, 4.95, 37.12], [3.65, 4.14, 35.07], [1.43, 5.74, 35.05], [-0.86, 4.94, 35.06], [0.25, 4.14, 33.01], [2.5, 2.52, 33.05], [2.52, 4.94, 32.96], [3.66, 4.06, 30.96], [1.42, 5.67, 30.92], [-0.85, 4.89, 30.94]], "largest_force_eV_per_A": 0.015}, "run_times": ["structure search with the learned potential PET-MAD and D3 (84 atoms): 124 s on 16 vCPUs (Intel Xeon).", "r²SCAN+rVV10 potentials and edges of a bulk crystal in our DFT code (8 atoms): 7 s on 16 vCPUs (AMD EPYC).", "HSE06 band edges of a bulk crystal in our DFT code (8 atoms): 14 s on 16 vCPUs (AMD EPYC).", "r²SCAN+rVV10 relaxation of a slab in our DFT code, 3 runs (36 to 84 atoms): 88 to 377 s each on 16 vCPUs (AMD EPYC, Intel Xeon).", "r²SCAN+rVV10 single point of a slab in our DFT code, 3 runs (36 to 84 atoms): 66 to 540 s each on 16 vCPUs (AMD EPYC, Intel Xeon)."]}